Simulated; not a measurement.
{"series": "Mo clusters on Ti(0001)", "what_changes": "the number of atoms", "about": "These values are gathered from the members' own records, and the series may have further members that aren't given here. A pair of members is compared in the methods that have both. The methods disagree on it if two put it in opposite orders, each by more than any stated margin, and it's otherwise too close to tell if one is within that margin. Signs are counted likewise. A percentage is null where the mean size is within the margin. Agreement between methods doesn't show that they're right.", "quantities": [{"quantity": "binding of the last atom, against a lone adatom, in eV", "methods_and_checks": ["Slab DFT in our DFT code, on the lowest flat and heaped clusters that a search with learned potentials and DFT found. Each semilocal method relaxed those, and any hybrid's or VASP's values are single points. A positive binding is a gain. One that breaks or much stretches a bond of the slab counts as reacted, and is used only where no other was found, or where most clusters react. A cluster is heaped if an atom sits on top of others, or stands over 1.2 Å above one and clearly further from the slab, so an upright one counts. Any other is called flat, and can be tilted, puckered or even three-dimensional. Either may be a saddle. This method missed our own marks against measurements. In r²SCAN+rVV10, dimers' binding on metals had a median error of 47% (0.09 eV; always guessing the measured median gives 34%), too strong in 6 of 14, with the right sign in 10 of 11 changes over 0.1 eV. Lone atoms' binding, nearly all on metals, had a median error of 26% (0.53 eV; always guessing the measured median gives 15%), too strong in 21 of 26, with the right sign in 48 of 62 changes over 0.1 eV. Whether the flat cluster of six is the lower gave the observed wetting in 50 of 59 pairs, and wrongly said 'wets' in 9 and 'does not wet' in 0, while guessing that metals alone are wetted gets 50. No nitride, silica or passivated face was among these. The search can miss a form's lowest cluster, and the slab, its mesh or a sheet's cell can be too small. A search of twice the effort from another seed, on 25 random pairs whose surface mostly stays intact, ended over 0.1 eV lower for 8 of 129 structures and as much higher for 1 (by at most 1.2 eV, or 11% of that one's binding against free atoms). It found 6 forms that the first hadn't, and missed 3. With a denser mesh (and a metal one layer thicker) or a wider sheet, the binding per atom of 12 clusters of four against free atoms moved by at most 0.09 eV (2%). Heaped less flat moved by at most 0.11 eV (10% of its mean size), but for one case whose new search missed the lowest heap, by 2.0 eV."], "members": [{"member": "2 atoms", "note": "Its own record lists doubts.", "PBEsol": 0.58, "r²SCAN+rVV10": 0.88, "RPBE": 0.77}, {"member": "3 atoms", "note": "A reacted structure lies 0.9 eV lower in PBEsol. Its own record lists doubts.", "PBEsol": 0.82, "r²SCAN+rVV10": 1.01, "RPBE": 0.75}, {"member": "4 atoms", "note": "Its own record lists doubts.", "PBEsol": 0.93, "r²SCAN+rVV10": 1.15, "RPBE": 0.99}, {"member": "5 atoms", "note": "Its own record lists doubts.", "PBEsol": 0.77, "r²SCAN+rVV10": 0.9, "RPBE": 0.75}, {"member": "6 atoms", "note": "A reacted structure lies 0.3 eV lower in PBEsol. Its own record lists doubts.", "PBEsol": 0.97, "r²SCAN+rVV10": 1.18, "RPBE": 0.89}], "agreement": {"margin": 0.05, "all methods": {"on_each_member's_sign": {"agree": 5, "disagree": 0}, "on_each_pair's_order": {"agree": 6, "disagree": 0, "too_close_to_tell": 4}}, "r²SCAN+rVV10 against PBEsol": {"on_each_member's_sign": {"agree": 5, "disagree": 0}, "on_each_pair's_order": {"agree": 7, "disagree": 0, "too_close_to_tell": 3}, "mean_difference": 0.21, "mean_absolute_difference_as_percent_of_the_mean_size": 25.8, "mean_absolute_difference_in_changes_between_members_as_percent_of_their_mean_size": 39.4}, "RPBE against PBEsol": {"on_each_member's_sign": {"agree": 5, "disagree": 0}, "on_each_pair's_order": {"agree": 6, "disagree": 0, "too_close_to_tell": 4}, "mean_difference": 0.016, "mean_absolute_difference_as_percent_of_the_mean_size": 10.3, "mean_absolute_difference_in_changes_between_members_as_percent_of_their_mean_size": 71.3}}}, {"quantity": "energy per atom over the bulk metal, in eV", "methods_and_checks": ["Slab DFT in our DFT code, on the lowest flat and heaped clusters that a search with learned potentials and DFT found. Each semilocal method relaxed those, and any hybrid's or VASP's values are single points. A positive binding is a gain. One that breaks or much stretches a bond of the slab counts as reacted, and is used only where no other was found, or where most clusters react. A cluster is heaped if an atom sits on top of others, or stands over 1.2 Å above one and clearly further from the slab, so an upright one counts. Any other is called flat, and can be tilted, puckered or even three-dimensional. Either may be a saddle. This method missed our own marks against measurements. In r²SCAN+rVV10, dimers' binding on metals had a median error of 47% (0.09 eV; always guessing the measured median gives 34%), too strong in 6 of 14, with the right sign in 10 of 11 changes over 0.1 eV. Lone atoms' binding, nearly all on metals, had a median error of 26% (0.53 eV; always guessing the measured median gives 15%), too strong in 21 of 26, with the right sign in 48 of 62 changes over 0.1 eV. Whether the flat cluster of six is the lower gave the observed wetting in 50 of 59 pairs, and wrongly said 'wets' in 9 and 'does not wet' in 0, while guessing that metals alone are wetted gets 50. No nitride, silica or passivated face was among these. The search can miss a form's lowest cluster, and the slab, its mesh or a sheet's cell can be too small. A search of twice the effort from another seed, on 25 random pairs whose surface mostly stays intact, ended over 0.1 eV lower for 8 of 129 structures and as much higher for 1 (by at most 1.2 eV, or 11% of that one's binding against free atoms). It found 6 forms that the first hadn't, and missed 3. With a denser mesh (and a metal one layer thicker) or a wider sheet, the binding per atom of 12 clusters of four against free atoms moved by at most 0.09 eV (2%). Heaped less flat moved by at most 0.11 eV (10% of its mean size), but for one case whose new search missed the lowest heap, by 2.0 eV."], "members": [{"member": "2 atoms", "note": "Its own record lists doubts.", "PBEsol": 1.23, "r²SCAN+rVV10": 1.5, "RPBE": 1.08}, {"member": "3 atoms", "note": "A reacted structure lies 0.9 eV lower in PBEsol. Its own record lists doubts.", "PBEsol": 1.06, "r²SCAN+rVV10": 1.31, "RPBE": 0.95}, {"member": "4 atoms", "note": "Its own record lists doubts.", "PBEsol": 0.94, "r²SCAN+rVV10": 1.17, "RPBE": 0.83}, {"member": "5 atoms", "note": "Its own record lists doubts.", "PBEsol": 0.9, "r²SCAN+rVV10": 1.15, "RPBE": 0.81}, {"member": "6 atoms", "note": "A reacted structure lies 0.3 eV lower in PBEsol. Its own record lists doubts.", "PBEsol": 0.84, "r²SCAN+rVV10": 1.08, "RPBE": 0.77}], "agreement": {"margin": 0.04, "all methods": {"on_each_member's_sign": {"agree": 5, "disagree": 0}, "on_each_pair's_order": {"agree": 8, "disagree": 0, "too_close_to_tell": 2}}, "r²SCAN+rVV10 against PBEsol": {"on_each_member's_sign": {"agree": 5, "disagree": 0}, "on_each_pair's_order": {"agree": 9, "disagree": 0, "too_close_to_tell": 1}, "mean_difference": 0.248, "mean_absolute_difference_as_percent_of_the_mean_size": 24.9, "mean_absolute_difference_in_changes_between_members_as_percent_of_their_mean_size": 9.6}, "RPBE against PBEsol": {"on_each_member's_sign": {"agree": 5, "disagree": 0}, "on_each_pair's_order": {"agree": 8, "disagree": 0, "too_close_to_tell": 2}, "mean_difference": -0.106, "mean_absolute_difference_as_percent_of_the_mean_size": 10.7, "mean_absolute_difference_in_changes_between_members_as_percent_of_their_mean_size": 19.1}}}, {"quantity": "heaped less flat, for the whole cluster (positive if flat is lower), in eV", "methods_and_checks": ["Slab DFT in our DFT code, on the lowest flat and heaped clusters that a search with learned potentials and DFT found. Each semilocal method relaxed those, and any hybrid's or VASP's values are single points. A positive binding is a gain. One that breaks or much stretches a bond of the slab counts as reacted, and is used only where no other was found, or where most clusters react. A cluster is heaped if an atom sits on top of others, or stands over 1.2 Å above one and clearly further from the slab, so an upright one counts. Any other is called flat, and can be tilted, puckered or even three-dimensional. Either may be a saddle. This method missed our own marks against measurements. In r²SCAN+rVV10, dimers' binding on metals had a median error of 47% (0.09 eV; always guessing the measured median gives 34%), too strong in 6 of 14, with the right sign in 10 of 11 changes over 0.1 eV. Lone atoms' binding, nearly all on metals, had a median error of 26% (0.53 eV; always guessing the measured median gives 15%), too strong in 21 of 26, with the right sign in 48 of 62 changes over 0.1 eV. Whether the flat cluster of six is the lower gave the observed wetting in 50 of 59 pairs, and wrongly said 'wets' in 9 and 'does not wet' in 0, while guessing that metals alone are wetted gets 50. No nitride, silica or passivated face was among these. The search can miss a form's lowest cluster, and the slab, its mesh or a sheet's cell can be too small. A search of twice the effort from another seed, on 25 random pairs whose surface mostly stays intact, ended over 0.1 eV lower for 8 of 129 structures and as much higher for 1 (by at most 1.2 eV, or 11% of that one's binding against free atoms). It found 6 forms that the first hadn't, and missed 3. With a denser mesh (and a metal one layer thicker) or a wider sheet, the binding per atom of 12 clusters of four against free atoms moved by at most 0.09 eV (2%). Heaped less flat moved by at most 0.11 eV (10% of its mean size), but for one case whose new search missed the lowest heap, by 2.0 eV."], "members": [{"member": "4 atoms", "note": "Its own record lists doubts.", "PBEsol": 1.38, "r²SCAN+rVV10": 1.48, "RPBE": 1.31}, {"member": "5 atoms", "note": "Its own record lists doubts.", "PBEsol": 0.73, "r²SCAN+rVV10": 0.76, "RPBE": 0.74}, {"member": "6 atoms", "note": "A reacted structure lies 0.3 eV lower in PBEsol. Its own record lists doubts.", "PBEsol": 0.57, "r²SCAN+rVV10": 0.6, "RPBE": 0.49}], "agreement": {"margin": 0.05, "all methods": {"on_each_member's_sign": {"agree": 3, "disagree": 0}, "on_each_pair's_order": {"agree": 3, "disagree": 0}}, "r²SCAN+rVV10 against PBEsol": {"on_each_member's_sign": {"agree": 3, "disagree": 0}, "on_each_pair's_order": {"agree": 3, "disagree": 0}, "mean_difference": 0.0533, "mean_absolute_difference_as_percent_of_the_mean_size": 6.0, "mean_absolute_difference_in_changes_between_members_as_percent_of_their_mean_size": 8.6}, "RPBE against PBEsol": {"on_each_member's_sign": {"agree": 3, "disagree": 0}, "on_each_pair's_order": {"agree": 3, "disagree": 0}, "mean_difference": -0.0467, "mean_absolute_difference_as_percent_of_the_mean_size": 6.0, "mean_absolute_difference_in_changes_between_members_as_percent_of_their_mean_size": 11.1}}}]}